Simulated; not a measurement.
{"material": "P6/mmm BaAg₅(11-21) on P3₁21 GeO₂(10-10)", "family": "metals on semiconductors and insulators", "design": {"substrate": "GeO2 P3_121", "film": "BaAg5", "fit": 1}, "method": "One abrupt interface between two stoichiometric slabs in vacuum, at 0 K, with the film strained to the substrate. Indices are on the axes of each space group's standard setting. Each crystal was relaxed beforehand in r²SCAN+rVV10 in VASP. The learned potential PET-MAD ranked its faces and endings, and with D3 chose the arrangement, and but for magnetic metals and some other magnets set the film's thinning and inner displacements and each slab's far face, which DFT holds as they are. r²SCAN+rVV10 in our DFT code (PAW, 480 eV, dipole correction) relaxed up to 6 Å on each side of the interface, and the same atoms of each slab alone, for up to three pairs of endings. The values are those of the pair whose joined cell has the lowest energy in that DFT, once their unlike far faces are allowed for. The joined cells have the same atoms, and what one far face costs more than another is taken from single points of the same method, on slabs as wide as one repeat of the ending, which have those far faces, as the potential relaxed them, under the same top. A pair whose interface has other shares of the elements can't be compared in that way. It is placed by its work of separation less the cost of its two cuts, which is the potential's with the bare slabs' gain in DFT taken off, against a pair that differs from it in nothing else, and where two do, against the one that puts it further forward. Band edges are those of the unstrained bulk crystals in HSE06, plus any spin–orbit shift, lined up by the atoms' potentials in each slab's middle, and followed to the interface along any field there. The spin–orbit shifts of GeO₂ are from r²SCAN in VASP.", "check_against_measurements": {"summary": "The barriers were compared with published measurements on 249 pairs, whatever face was measured and with a pair's two barriers related by its measured gap, and were 0.45 eV off for electrons and 0.53 for holes (root mean square), with the largest misses on wide gaps. Their differences between two substrates under one metal beat predicting none, though for electrons only narrowly without the gaps of over 5 eV, but those between two metals on one substrate didn't: they were 0.44 eV off against 0.38, though 70% of those measured at 0.2 eV or more had the right sign. The works were compared with those of 62 pairs, mostly from liquid drops on ceramics or glass and then raised by 28% (the median by which the solid metals' calculated surface energies exceed their liquids' measured surface tensions), and were 0.76 J/m² too high on average, most of all on nitrides, SiC and diamond, and their differences were worse than predicting none (1.04 against 0.54 J/m²). The dipole is unchecked. Where two metals' barriers were calculated to differ by 0.65 eV or more, the measured difference was typically a third of that, so a ranking of metals is the calculation's, and may not hold in real contacts. The 25 electron barriers that were calculated at 0.6 eV or less, with 1.5 eV or more for holes, were 0.5 eV too low on average. About a fifth of the library was added after this comparison: most of its magnets, ordered alloys and semimetals, every crystal of over 24 atoms, and those with Pr, Nd or a noble gas. Eleven electron barriers with those metals, seven of them Cr's, were then 0.77 eV off, or 0.43 without Cr on BN, which was 2.2 eV too low. Three more were stopped unfinished.", "properties": {"electron barrier": {"bar": "missed, with an error in a change of substrate of 0.63 eV, against a bar of 0.40 and 1.31 for predicting no change", "least_change_taken_as_resolved": "0.65 eV"}, "hole barrier": {"bar": "missed, with an error in a change of substrate of 0.80 eV, against a bar of 0.40 and 1.71 for predicting no change", "least_change_taken_as_resolved": "0.8 eV"}}, "failed": {"a barrier's change between two metals on one substrate": "an error of 0.44 eV, against a bar of 0.40 and 0.38 for predicting no change", "work of separation": "an error in a change of 1.04 J/m², against a bar of 0.45 and 0.54 for predicting no change"}}, "known_limit": "Against measurements of liquid metals on crystals with a gap, this method's works of separation did worse than predicting no change. They are those of ideal, clean faces, and can be many times the measured ones, above all on diamond, SiC and nitrides.", "warnings": ["Nothing tests how far the two crystals would react in time, or whether this interface could be grown. Other faces, endings or oxygen contents can give very different values."], "caution": "Some of these results are doubtful; see the notes after them.", "substrate": {"formula": "GeO2", "space_group": "P3_121", "lattice_lengths_A": [4.927, 4.927, 5.651], "face": "(10-10)", "cells_in_the_ending": 1, "outer_planes_before_relaxing": "O, Ge at 0.4 Å, O at 0.7 Å, O at 1.7 Å", "on_the_relaxed_bare_face": "each element's outermost atom lies at a depth of 0.0 Å for O and 0.9 Å for Ge", "hse06_gap_eV": 5.43, "r2scan_rvv10_gap_without_spin_orbit_coupling_eV": 4.14, "spin_orbit_coupling_included": true, "bare_ionisation_energy_eV": 9.7, "bare_electron_affinity_eV": 4.27}, "film": {"formula": "BaAg5", "space_group": "P6/mmm", "lattice_lengths_A": [5.825, 5.825, 4.541], "face": "(11-21)", "cells_in_the_ending": 1, "outer_planes_before_relaxing": "BaAg₄, Ag at 1.2 Å, BaAg₄ at 2.5 Å", "on_the_relaxed_bare_face": "each element's outermost atom lies at a depth of 0.0 Å for Ba and 0.3 Å for Ag", "note": "The lattice lengths are the unstrained crystal's, and the bare levels the strained film's.", "bare_work_function_eV": 3.3}, "fit": "1 cell of BaAg₅(11-21) on 2 of GeO₂(10-10), with [2-1-1-3] along [1-21-3], in 55.7 Å² and 120 atoms; the film is strained by +4.8% and −2.3% in the plane and −1.1% along its normal", "values": {"electron_barrier_eV": 1.09, "hole_barrier_eV": 4.35, "work_of_separation_J_per_m2": 1.46, "shortest_distance_across_A": 2.29, "interface_dipole_eV": -2.05}, "standard_errors": {}, "definitions": {"electron_barrier_eV": "The substrate's conduction edge less the Fermi level.", "hole_barrier_eV": "The Fermi level less the substrate's valence edge.", "work_of_separation_J_per_m2": "The energy to part the interface into two relaxed slabs, with the film still strained.", "shortest_distance_across_A": "The shortest distance between an atom of the substrate and one of the film.", "interface_dipole_eV": "How far joining raises the film's levels against the substrate's, from where a common vacuum level puts them."}, "search": ["the learned potential PET-MAD, with D3's dispersion, relaxed 64 placings of 4 pairs of endings, and has a work of separation of 1.50 J/m² for this one", "GeO₂ ends, before relaxing and in one cell of its face, in O, Ge at 0.4 Å, O at 0.7 Å, O at 1.7 Å", "BaAg₅ ends, before relaxing and in one cell of its face, in BaAg₄, Ag at 1.2 Å, BaAg₄ at 2.5 Å"], "other_endings": null, "bonding": "shortest distance across 2.29 Å (Ag–O, the film's atom first); contacts within 1.17 times their covalent radii and 0.7 Å of both atoms' shortest: Ag–O 5.4 per nm² at 2.29–2.34 Å, Ba–O 9.0 per nm² at 2.53–3.03 Å, Ag–Ge 9.0 per nm² at 2.66–2.98 Å", "structure": {"cell_A": [[4.927, 5.651, 0.0], [-4.927, 5.651, 0.0], [0.0, 0.0, 46.08]], "symbols": "O O Ge Ge O O O Ge O O O Ge Ge O O O Ge O O O Ge Ge O O O Ge O O O Ge Ge O O O Ge O O O Ge Ge O O O Ge O O O Ge Ge O O O Ge O O O Ge Ge O O O Ge O O O Ge Ge O O O Ge O O O Ge Ge O O O Ge O O O Ge Ge O O O Ge O Ag Ba Ag Ag Ag Ag Ag Ba Ag Ag Ag Ag Ag Ba Ag Ag Ag Ag Ag Ba Ag Ag Ag Ag Ag Ba Ag Ag Ag Ag", "substrate_atoms": 90, "positions_from_the_learned_potential_A": [[1.28, 1.76, 6.87], [1.88, 4.44, 7.27], [3.36, 4.08, 8.01], [-3.81, 6.03, 7.75], [4.4, 5.41, 8.12], [-1.14, 8.24, 8.7], [-3.1, 6.11, 9.42], [-2.22, 7.51, 9.92], [1.73, 3.27, 10.28], [-1.17, 7.03, 11.23], [-0.55, 9.92, 11.59], [1.1, 3.77, 11.83], [-1.36, 5.65, 12.28], [1.91, 5.16, 12.52], [1.3, 2.37, 12.87], [-0.74, 6.14, 13.84], [0.26, 1.88, 14.19], [-0.74, 8.93, 14.54], [-3.63, 7.05, 15.51], [1.91, 4.26, 15.86], [-1.36, 9.42, 16.1], [-3.83, 5.65, 16.55], [4.37, 5.16, 16.79], [-1.17, 8.02, 17.14], [-3.2, 6.14, 18.11], [-2.2, 7.53, 18.46], [1.73, 3.28, 18.81], [-1.17, 7.05, 19.78], [-0.56, 9.91, 20.13], [1.1, 3.77, 20.36], [-1.36, 5.65, 20.82], [1.91, 5.16, 21.05], [1.3, 2.37, 21.4], [-0.72, 6.11, 22.38], [0.25, 1.89, 22.71], [-0.78, 8.79, 23.22], [1.2, 1.42, 24.1], [1.91, 4.26, 24.44], [-1.41, 9.29, 24.74], [-3.86, 5.64, 25.09], [-0.54, 10.67, 25.44], [-1.53, 8.26, 26.15], [-3.3, 6.09, 26.69], [-1.75, 6.82, 27.31], [-2.57, 7.75, 28.65], [1.28, 7.41, 6.87], [-3.05, 4.44, 7.27], [-1.57, 4.08, 8.01], [1.12, 6.03, 7.75], [-0.53, 5.41, 8.12], [-1.14, 2.59, 8.7], [1.83, 6.11, 9.42], [2.71, 7.51, 9.92], [1.73, 8.92, 10.28], [-1.17, 1.38, 11.23], [-0.55, 4.26, 11.59], [1.1, 9.42, 11.83], [3.56, 5.65, 12.28], [-3.02, 5.16, 12.52], [1.3, 8.02, 12.87], [4.19, 6.14, 13.84], [0.26, 7.53, 14.19], [-0.74, 3.28, 14.54], [1.3, 7.05, 15.51], [-3.02, 4.26, 15.86], [-1.36, 3.77, 16.1], [1.1, 5.65, 16.55], [-0.56, 5.16, 16.79], [-1.17, 2.37, 17.14], [1.73, 6.14, 18.11], [2.73, 7.53, 18.46], [1.73, 8.93, 18.81], [-1.17, 1.4, 19.78], [-0.56, 4.26, 20.13], [1.1, 9.42, 20.36], [3.56, 5.65, 20.82], [-3.02, 5.16, 21.05], [1.3, 8.02, 21.4], [4.19, 6.14, 22.38], [0.28, 7.5, 22.71], [-0.7, 3.34, 23.01], [1.35, 7.1, 24.04], [-2.97, 4.37, 24.3], [-1.32, 3.88, 24.54], [1.2, 5.72, 25.07], [-0.5, 5.28, 25.28], [-1.16, 2.52, 25.61], [1.94, 6.16, 26.61], [2.86, 7.78, 27.09], [1.44, 8.79, 27.25], [2.87, 3.41, 39.21], [-2.06, 5.55, 38.56], [4.42, 5.52, 38.31], [1.31, 5.52, 38.31], [0.38, 8.32, 38.26], [0.43, 2.67, 38.26], [2.87, 7.58, 37.17], [2.87, 3.88, 35.91], [-0.5, 3.95, 35.94], [1.31, 9.6, 35.94], [0.39, 1.07, 35.92], [0.41, 6.71, 35.92], [-2.06, 5.96, 34.73], [2.87, 7.94, 33.52], [-0.44, 7.94, 33.52], [1.25, 2.28, 33.52], [0.4, 5.11, 33.52], [0.4, 10.76, 33.52], [2.87, 4.28, 32.33], [-2.08, 6.65, 30.93], [-0.44, 0.52, 31.0], [1.3, 6.17, 31.07], [0.49, 9.14, 31.17], [0.31, 3.52, 31.14], [-2.08, 2.6, 30.0], [3.15, 4.45, 28.1], [-0.59, 4.71, 28.77], [-3.6, 4.71, 28.86], [0.13, 1.88, 28.53], [0.49, 7.26, 28.71]], "relaxed_positions_A": [[1.28, 1.76, 6.87], [1.88, 4.44, 7.27], [3.36, 4.08, 8.01], [-3.81, 6.03, 7.75], [4.4, 5.41, 8.12], [-1.14, 8.24, 8.7], [-3.1, 6.11, 9.42], [-2.22, 7.51, 9.92], [1.73, 3.27, 10.28], [-1.17, 7.03, 11.23], [-0.55, 9.92, 11.59], [1.1, 3.77, 11.83], [-1.36, 5.65, 12.28], [1.91, 5.16, 12.52], [1.3, 2.37, 12.87], [-0.74, 6.14, 13.84], [0.26, 1.88, 14.19], [-0.74, 8.93, 14.54], [-3.63, 7.05, 15.51], [1.91, 4.26, 15.86], [-1.36, 9.42, 16.1], [-3.83, 5.65, 16.55], [4.37, 5.16, 16.79], [-1.17, 8.02, 17.14], [-3.2, 6.14, 18.11], [-2.2, 7.53, 18.46], [1.73, 3.28, 18.81], [-1.17, 7.05, 19.78], [-0.56, 9.91, 20.13], [1.1, 3.77, 20.36], [-1.36, 5.65, 20.82], [1.91, 5.16, 21.05], [1.3, 2.37, 21.4], [-0.71, 6.12, 22.36], [0.25, 1.9, 22.72], [-0.78, 8.8, 23.2], [1.22, 1.42, 24.09], [1.92, 4.27, 24.37], [-1.41, 9.3, 24.74], [-3.84, 5.64, 25.1], [-0.54, 10.7, 25.41], [-1.53, 8.26, 26.13], [-3.27, 6.09, 26.68], [-1.72, 6.83, 27.31], [-2.54, 7.78, 28.63], [1.28, 7.41, 6.87], [-3.05, 4.44, 7.27], [-1.57, 4.08, 8.01], [1.12, 6.03, 7.75], [-0.53, 5.41, 8.12], [-1.14, 2.59, 8.7], [1.83, 6.11, 9.42], [2.71, 7.51, 9.92], [1.73, 8.92, 10.28], [-1.17, 1.38, 11.23], [-0.55, 4.26, 11.59], [1.1, 9.42, 11.83], [3.56, 5.65, 12.28], [-3.02, 5.16, 12.52], [1.3, 8.02, 12.87], [4.19, 6.14, 13.84], [0.26, 7.53, 14.19], [-0.74, 3.28, 14.54], [1.3, 7.05, 15.51], [-3.02, 4.26, 15.86], [-1.36, 3.77, 16.1], [1.1, 5.65, 16.55], [-0.56, 5.16, 16.79], [-1.17, 2.37, 17.14], [1.73, 6.14, 18.11], [2.73, 7.53, 18.46], [1.73, 8.93, 18.81], [-1.17, 1.4, 19.78], [-0.56, 4.26, 20.13], [1.1, 9.42, 20.36], [3.56, 5.65, 20.82], [-3.02, 5.16, 21.05], [1.3, 8.02, 21.4], [4.2, 6.14, 22.37], [0.29, 7.51, 22.72], [-0.72, 3.33, 22.99], [1.36, 7.09, 24.02], [-2.98, 4.38, 24.25], [-1.34, 3.86, 24.53], [1.19, 5.7, 25.06], [-0.51, 5.27, 25.23], [-1.17, 2.5, 25.59], [1.92, 6.13, 26.59], [2.85, 7.77, 27.1], [1.42, 8.79, 27.19], [2.84, 3.42, 39.23], [-2.09, 5.56, 38.58], [4.39, 5.53, 38.32], [1.29, 5.53, 38.32], [0.35, 8.33, 38.27], [0.4, 2.68, 38.27], [2.84, 7.59, 37.18], [2.84, 3.89, 35.92], [-0.52, 3.96, 35.95], [1.28, 9.61, 35.95], [0.37, 1.07, 35.93], [0.39, 6.72, 35.93], [-2.09, 5.96, 34.75], [2.84, 7.95, 33.53], [-0.46, 7.94, 33.53], [1.22, 2.29, 33.53], [0.38, 5.12, 33.53], [0.38, 10.77, 33.54], [2.86, 4.28, 32.35], [-2.09, 6.68, 30.93], [-0.44, 0.48, 31.01], [1.29, 6.15, 31.08], [0.43, 9.09, 31.15], [0.33, 3.49, 31.14], [-2.08, 2.61, 30.04], [3.16, 4.48, 28.12], [-0.6, 4.73, 28.79], [-3.55, 4.7, 28.87], [0.11, 1.91, 28.6], [0.51, 7.29, 28.73]], "largest_force_eV_per_A": 0.066}, "notes_on_the_results": {"warnings": ["Alone, the slab of GeO₂ has states deep in its gap, as a face that isn't fully reconstructed does. Its bare levels, the dipole and the work may therefore be far from a real surface's, and so may the line-up where the crystals hardly bond.", "The joined cell has rearranged, moving an atom of O in GeO₂ by 1.9 Å, and another search could end elsewhere.", "Alone, the slab of GeO₂ has rearranged, moving an atom of Ge by 1.6 Å. Its bare levels are that slab's, and the work is measured against it.", "The pairs of endings don't all have the same shares of the elements at their interfaces. Between those that differ, the true order depends on the elements' chemical potentials, which the ranking leaves out.", "The comparison with measurements ranked the pairs of endings by their works of separation less the learned potential's costs of cutting their faces, and wasn't repeated with this ranking."], "why_null": "Values of other_endings that aren't known to be sound are left out."}, "run_times": ["structure search with the learned potential PET-MAD and D3 (120 atoms): 533 s on 16 vCPUs (AMD EPYC).", "r²SCAN+rVV10 potentials and edges of a bulk crystal in our DFT code (9 atoms): 4 s on 16 vCPUs (AMD EPYC).", "HSE06 band edges of a bulk crystal in our DFT code (9 atoms): 9 s on 16 vCPUs (AMD EPYC).", "r²SCAN+rVV10 relaxation of a slab in our DFT code, 7 runs (30 to 120 atoms): 41 to 342 s each on 16 vCPUs (AMD EPYC, Intel Xeon).", "r²SCAN+rVV10 single point of a slab in our DFT code, 7 runs (30 to 120 atoms): 33 to 363 s each on 16 vCPUs (AMD EPYC, Intel Xeon).", "r²SCAN+rVV10 single points of two or three slabs that differ in their far faces, for the ranking, in our DFT code (45 to 54 atoms): 182 s on 16 vCPUs (Intel Xeon).", "HSE06 band edges of GeO₂, at listed points and over the zone, in our DFT code (9 atoms): 12 s on 16 vCPUs (Intel Xeon)."]}